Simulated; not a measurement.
{"what": "One Ar atom of 25 eV hits Mo(110), with half a layer of O in threefold hollows (2×1), along the normal, as an ion from a plasma would", "aimed_at": "point 1 of an evenly scattered sequence", "series": "Other records change one of the energy, the projectile, the angle, the aim and the surface.", "method": "Born–Oppenheimer dynamics on r²SCAN forces from plane-wave PAW DFT in VASP, at a cutoff of 400 eV, with the PAW files Mo_sv_GW, O_GW_new and Ar_GW, the Γ point, Gaussian smearing of 0.2 eV and no dipole correction. Our script moved the atoms by velocity Verlet, with a varying time step. The slab was relaxed in r²SCAN, to forces of 0.03 eV/Å, and starts at rest, with no thermal or zero-point motion. The Ar arrives as a neutral atom with 25 eV far from the surface, and stands for an ion that has been neutralised on its way in. The atoms at the slab's back are on weak springs, with friction and a mass of at least 16 daltons, so that they take up the shock as a deep solid would. Atoms over 5.4 Å to the side of the first contact have a weaker friction, which takes up what would have spread sideways, unless the projectile has touched them or they're off their sites. Spin-polarised states are tried as atoms come loose, but only for H and for those with two or more unpaired electrons when free, and not always for fast ones, which can be taken out from 1 Å beyond a bond's length. If a trial's state is lower, and the atom or group that gains the moment is loose, that gets the difference back as motion, having been pulled back by too high a state. Otherwise the difference is lost. Whatever comes clear of the slab is taken out of the cell, and its energy is corrected for the rest of its way by calculating it and the slab apart. The run ends 60 fs after the last atom had 1 eV or was on its way out, or at a limit of time or steps. It goes on for up to 510 fs after the hardest collision while a halogen, or a projectile heavier than He, is driven in and most of the energy is potential, since it may then rebound. If a bond has changed, an atom other than H is over 2 Å from its place, or the slab has gained or lost an atom, it's then relaxed with its back held, which is a sudden quench.", "surface": "The slab was cut from the bulk crystal, with 4 atomic layers. The lowest 2 are held at the bulk's places. The pattern of O is borrowed from W(110). For this impact it was repeated sideways, to 1.62 times the area and thickened by 2.2 Å of its crystal. The cell is Mo₁₃₀O₁₃, over 182 Å², and 10.0 Å thick. Here only 26 atoms count as its back, and the rest are free.", "known_errors": "This is one trajectory, and no yield or mean. The first collision changes smoothly with the aim and the energy, but what leaves and what damage stays can change wholly with a shift of a few tenths of an Å, as a real surface's vibrations would bring. The surface is undamaged, where one under a plasma is soon disordered. The electrons stay in their ground state, so an ion's neutralisation energy and any heating of the electrons are left out. Along the part of its path that lies no more than 1 Å outside the slab, Lindhard and Scharff's formula puts the projectile's loss to them at 1.6 eV (7% of its energy), which is only a rough guide for so slow an atom. The usual cells' sizes and frictions were tested with the learned potential NEP89 and a ZBL repulsion, on 780 impacts of Ar at 25 to 75 eV on 13 surfaces, against cells of about 800 to 1,500 atoms, which for the amorphous ones were wider but no deeper. The projectile's fate was the same in 97%, and the energy that it kept differed by a mean 0.4% of the impact's. Where either cell lost an atom off its top, both lost as many in about 70%. The counts of broken bonds differed by 28% of their mean. This sort of impact hasn't been checked against measurements.", "depths": "Depths count down from the host's top, which is the highest atom of its own elements in the slab at rest, outside any loose molecule, and are negative above that. Bonds are judged by distance.", "first_atoms_near_the_line_of_flight_in_r²SCAN": [{"atom": "Mo", "depth_Å": 0.08, "off_the_line_by_Å": 0.97, "bonded_to": "10 Mo and 1 O", "its_shortest_bond_Å": 2.03, "Bader_charge_e": 0.36}, {"atom": "Mo", "depth_Å": 0.0, "off_the_line_by_Å": 1.7, "bonded_to": "10 Mo and 2 O", "its_shortest_bond_Å": 2.04, "Bader_charge_e": 0.61}, {"atom": "Mo", "depth_Å": 2.27, "off_the_line_by_Å": 1.25, "bonded_to": "14 Mo", "its_shortest_bond_Å": 2.7, "Bader_charge_e": 0.04}, {"atom": "Mo", "depth_Å": 2.27, "off_the_line_by_Å": 1.61, "bonded_to": "14 Mo", "its_shortest_bond_Å": 2.7, "Bader_charge_e": 0.04}], "outcome_in_r²SCAN": "The Ar is reflected, and keeps 7.45 eV (29.8% of its energy). Nothing else leaves within 341 fs. No bond is left broken or new.", "the_trajectory_in_r²SCAN": {"fs": 341, "steps": 137, "the_projectile's_greatest_depth_Å": -0.88, "its_closest_approaches_Å": {"Mo": 1.64, "O": 2.5}, "what_came_clear": [{"what": "Ar", "through": "the top", "clear_after_fs": 113, "kinetic_energy_far_away_eV": 7.45, "degrees_from_the_normal": 27, "turned_by_degrees": 153, "cost_of_the_rest_of_its_way_when_taken_out_eV": 0.02}], "greatest_kinetic_energy_of_one_of_the_slab's_atoms_eV": {"Mo": {"in_the_trajectory": 7.89, "from_a_head-on_collision_of_two_free_atoms": 20.75}, "O": {"in_the_trajectory": 0.39, "from_a_head-on_collision_of_two_free_atoms": 20.42}}, "where_the_energy_is_at_the_end_eV": {"the_motion_of_all_that_left": 7.45, "the_motion_of_all_that_stayed": 4.77, "potential_energy": 7.43, "taken_up_by_friction": 5.41, "lost_by_the_total's_error": -0.06}, "some_steps": {"columns": ["fs", "the projectile's depth, Å", "its kinetic energy, eV", "its nearest atom, Å", "the slab's kinetic energy, eV", "the potential energy, eV"], "rows": [[1.2, -3.99, 25.04, "O 3.75", 0.0, -0.04], [7.1, -3.34, 25.0, "O 3.28", 0.0, -0.02], [13.0, -2.69, 24.74, "O 2.88", 0.0, 0.24], [19.0, -2.04, 23.47, "Mo 2.33", 0.01, 1.5], [25.4, -1.4, 16.42, "Mo 1.80", 0.3, 8.24], [30.2, -1.05, 7.1, "Mo 1.64", 2.86, 15.11], [38.0, -0.88, 3.54, "Mo 1.77", 9.8, 11.64], [53.2, -1.25, 5.69, "Mo 2.22", 11.11, 8.2], [65.1, -1.79, 6.87, "Mo 2.48", 7.38, 10.78], [76.2, -2.36, 7.35, "Mo 2.91", 6.69, 10.99], [97.8, -3.52, 7.48, "O 3.45", 5.92, 11.56], [108.6, -4.11, 7.47, "O 3.82", 4.59, 12.79], [148.8, null, null, null, 5.29, 11.48], [316.8, null, null, null, 5.07, 7.56]]}}, "the_hardest_collision": {"about": "The step with the greatest force on the projectile, before anything had left. Its potential energy counts from the slab at rest and the projectile far away, and is a single point in each method on r²SCAN's structures. ", "fs": 30.2, "depth_Å": -1.05, "nearest_atom": "Mo", "distance_Å": 1.64, "r²SCAN_force_eV_per_Å": 41.8, "the_projectile's_kinetic_energy_eV": 7.1, "potential_energy_eV": {"r²SCAN": 15.11, "r²SCAN+rVV10": 14.88, "PBEsol": 14.09, "RPBE": 15.79}, "the_methods'_spread": "1.70 eV, which is 7% of the impact's energy"}, "starting_structure": {"about": "36 atoms at and beneath the first contact, relaxed in r²SCAN. All places are in Cartesian Å, with x and y from the aim, and z from the host's top. The line of flight crosses x = y = 0 at z = 3.11.", "cell": [[-9.076, 10.268, 0.0], [-6.353, -12.835, 0.0], [0.0, 0.0, 24.0]], "atoms": ["O 2.35 0.57 1.12", "O -2.19 -2.00 1.12", "O -3.10 0.56 1.12", "O 1.44 3.13 1.12", "O 3.25 -2.00 1.12", "O -1.28 -4.57 1.12", "O -4.01 3.13 1.12", "Mo -1.66 -0.38 0.00", "Mo -0.75 -2.95 0.00", "Mo -2.56 2.19 0.00", "Mo 2.88 2.19 0.00", "Mo 3.79 -0.38 0.00", "Mo 1.97 4.75 0.00", "Mo 0.16 -5.51 0.00", "Mo 4.70 -2.95 0.00", "Mo 0.93 -0.27 -0.08", "Mo 0.03 2.29 -0.08", "Mo 1.84 -2.84 -0.08", "Mo -4.51 -0.27 -0.08", "Mo -3.60 -2.84 -0.08", "Mo -0.88 4.86 -0.08", "Mo 1.94 0.95 -2.22", "Mo -2.60 -1.62 -2.22", "Mo 2.85 -1.62 -2.22", "Mo -3.51 0.95 -2.22", "Mo 1.03 3.51 -2.22", "Mo -1.69 -4.19 -2.22", "Mo -0.80 0.96 -2.27", "Mo 0.11 -1.61 -2.27", "Mo -1.71 3.52 -2.27", "Mo 1.02 -4.18 -2.27", "Mo 4.65 0.96 -2.27", "Mo 1.04 -0.36 -4.49", "Mo 0.13 2.21 -4.49", "Mo -1.69 -0.34 -4.49", "Mo -0.78 -2.90 -4.49"]}, "run_times": ["r²SCAN relaxation in VASP (143 atoms): 10,318 s on 32 vCPUs (AMD EPYC).", "single points of a free atom or molecule in VASP, in several spin states (r²SCAN) (1 atoms): 32 s on 16 vCPUs (AMD EPYC).", "a leg of a r²SCAN trajectory in VASP, 3 runs (144 atoms): 11,885 to 12,341 s each on 32 vCPUs (AMD EPYC, Intel Xeon).", "single points in VASP (r²SCAN, r²SCAN+rVV10, PBEsol, RPBE), 2 runs (143 to 144 atoms): 1,731 to 2,797 s each on 32 vCPUs (Intel Xeon).", "single points of a free atom or molecule in VASP, in several spin states (r²SCAN, r²SCAN+rVV10, PBEsol, RPBE) (1 atoms): 54 s on 16 vCPUs (AMD EPYC).", "r²SCAN single point in VASP, with Bader's charges by critic2 (143 atoms): 1,373 s on 32 vCPUs (Intel Xeon)."]}